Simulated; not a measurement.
{"film": "amorphous In–Ga–Zn oxide (In:Ga:Zn = 1:3:2)", "defect": "two H in an oxygen vacancy", "series": "Pairs of H in oxygen vacancies in amorphous In–Ga–Zn oxide (In:Ga:Zn = 1:3:2), from site to site", "method": "Plane-wave PAW DFT in our DFT code, at the one k-point (¼, ¼, ¼) and at the film's own fixed lattice. r²SCAN found the structures, with the middle of a smooth cutoff at 330 eV in the searches and then at 540 eV. HSE06, DD-PBE0 and HISS are single points at those structures, at 510 eV. DD-PBE0 has 1/ε∞ = 0.294 of exact exchange, by the film's calculated ε∞, and HISS is a double range-separated hybrid. An even number of electrons was relaxed without spin, and then tested for a lower magnetic state in r²SCAN, but in the hybrids only at saddles with a narrow gap. \"HSE06, relaxed\" is no single point, but has each structure converged again in HSE06. At each charge DFT relaxed starting structures about the site, and for a full shell that stayed there a learned potential proposed more. The lowest form at the site was taken, which needn't be the lowest in the cell. Where hops were searched, it then settled, step by step, into any lower minimum that it reaches with its electrons kept, either over less than 0.2 eV or, if that minimum is no hop away, by a way no higher than its lowest hop. Values are for the settled form unless they say otherwise. At charge 0 only forms with both H on metals were searched, and others may lie lower. At +2, which was searched less widely, the pair is H₂, or one H on metal with a hydroxyl near it. A hop moves an O or H by over 1.5 Å to another site, or changes what an H is bonded to. It keeps any trapped electrons at every minimum and saddle on its way, and in r²SCAN has a barrier back of at least 0.15 eV. Its barrier is r²SCAN's highest saddle over the start, with no zero-point energy or correction for images. Where it has several, those within 0.1 eV of that one were tested too, and some lower ones, as where its prefactor is large. Its rate adds the waiting time over any of them that lengthens the wait by a quarter or more in some method. An untested one may still be the slowest. A rate is along that one way, and counts no time in any minimum but the start. A hop's end may fall further. A single hop may be undone, so these aren't the activation energies of diffusion. Climbing-image nudged elastic bands (NEBs) ran towards the likeliest neighbouring minima. A saddle was sought at each hump, and any that converged was relaxed down both sides, until saddles, or NEBs with no hump, joined the two ends, or a few rounds had run. The lowest hops found are given, with each sort of end in turn. Rates are from harmonic transition-state theory with quantum modes and no thermal expansion, times Skodje and Truhlar's tunnelling factor for a parabolic barrier. A prefactor is one saddle's rate divided by exp(−barrier/kT), so it includes the zero-point energy, which the barrier leaves out. Every method's rate has r²SCAN's prefactor, in which any other mode within 15 cm⁻¹ of zero counts as 15. The modes are the whole cell's, at the lower cutoff. Structures and charges are r²SCAN's. In, Ga and Zn count as bonded to O within 2.65, 2.35 and 2.5 Å, and to H within 2.45, 2.2 and 2.25. A bond to O is broken or made if it passes that by 0.15 Å on both sides. Coordinates are in Å from the O, the vacant site, the H or the middle of two H.", "film's_making": "The film is modelled by 8 cubic, periodic and stoichiometric cells of 168 atoms, with no surface and no hydrogen of their own. A learned potential cooled each from a melt, at 10 K/ps from 1,900 to 700 K, at no pressure. r²SCAN relaxed the cells to zero pressure, though a cube keeps a shear stress of about 1 GPa, and aged them: it put a vacancy (neutral, and +2) or a proton at each O, or a hydride beside each metal atom, relaxed, undid that and relaxed again, and kept any form that was over 0.04 eV lower with no O–O or metal–metal bond. A wider search can still find lower ones. A sputtered or ALD film isn't made so, and its structure may differ.", "known_errors": "At 34 sites r²SCAN's search was repeated with twice the effort and another seed. Of their 50 lowest barriers, 37 stayed within 0.05 eV. The rest moved by a median of 24%, and three several-fold, mostly as the defect began in another form. At the full cutoff and with opposite finite differences, 12 hops' r²SCAN prefactors moved by 0.08 of a decade (root mean square; 20%), but the harmonic approximation itself wasn't tested. Converged again in cells eight times as large, in r²SCAN at the lower cutoff, 61 barriers moved by 0.10 eV (root mean square; 12% of their mean), and most where the defect rearranges the film widely. Nine more had saddles whose filled level lay over r²SCAN's conduction edge or within 0.3 eV of it, and at least four of those ionised. Even with their electrons kept at the defect, the nine fell by 25% on average (17% in HSE06 at those structures), and two by over 75%. At the same structures, 31 r²SCAN barriers differed in VASP by 0.05 eV (root mean square; 6%). Against the RPA at the same structures, 36 barriers of defects with H were on average 12% lower in r²SCAN, and 7 to 8% in HSE06 and DD-PBE0, while HISS's scattered by 12%. For 24 of bare vacancies, the root mean square difference was 5% in HSE06 and DD-PBE0, 10% in r²SCAN and 14% in HISS.", "lab_check": "We found no measured barrier or rate that is known to be this defect's, so these values are unchecked. Models of films' anneals and transistors' drift that were built on like calculations have missed their tests against measurements.", "cell": {"atoms": "In12 Ga36 Zn24 O96", "side_Å": 12.89, "film's_density_g/cm³": 5.48}, "site": "cell 5, site 78 (InGaZn2), an O that was chosen at random, apart from its cell's others", "charges": [{"charge": "0", "start": {"vacant_O_site_in_the_perfect_film": {"its_metals_(and_how_many_O_each_has)": "Ga at 1.79 Å (4 O), Zn at 1.94 Å (4 O), Zn at 2.10 Å (5 O), In at 2.41 Å (6 O)", "Bader_charge_e": -1.31, "electron's_potential_energy_over_the_mean_at_O_eV": 0.16}, "hydrogen_is": "two H on metals", "hydrogen": [{"nearest_O_Å": 2.508, "its_metals": "Ga at 1.54 Å (3 O), Zn at 2.07 Å (3 O)", "other_H_Å": 2.461, "Bader_charge_e": -0.4}, {"nearest_O_Å": 2.425, "its_metals": "Zn at 1.69 Å (3 O), In at 2.03 Å (5 O)", "other_H_Å": 2.461, "Bader_charge_e": -0.48}]}, "search": "31 relaxations at neighbouring places, 25 NEBs and 36 saddles", "ionising": "It can give electrons to the conduction band, as it becomes one H on metal and a hydroxyl. In r²SCAN the lowest such way found has its top 1.74 eV over the start. That is only an upper bound, and has no rate, since the band lies well over its true edge at this k-point.", "hops": [{"hop": "H moves among the metals", "saddles_on_the_way": 1, "H_moves_Å": [2.9, 2.05], "film's_change": {"furthest_move": "O by 0.61 Å", "move_over_0.5_Å": "1 O"}, "saddle": {"its_unstable_mode_moves_most": "H", "hydrogen": [{"nearest_O_Å": 2.011, "its_metals": "Ga at 1.52 Å (3 O)", "other_H_Å": 2.527, "Bader_charge_e": -0.33}, {"nearest_O_Å": 2.293, "its_metals": "Zn at 1.65 Å (3 O), Ga at 1.87 Å (3 O), In at 2.44 Å (5 O)", "other_H_Å": 2.527, "Bader_charge_e": -0.51}], "atoms_within_3.5_Å_of_the_moving_H_xyz": "H 0.00 0.00 0.00; Ga 1.00 0.87 -0.74; O -1.40 -0.91 1.12; H 1.66 -0.48 -1.85; O 1.98 1.35 0.94; Zn 0.11 -2.08 1.59; Ga -2.36 -1.08 -0.40; O -0.20 1.98 -1.83; O -1.26 -1.64 -1.82; Zn 0.63 -1.72 -2.22; O 2.06 -1.65 1.66; Ga 2.31 0.12 2.28; Ga -2.18 0.10 2.45; O 2.34 1.71 -1.83; Zn -2.06 1.29 -2.51", "imaginary_wavenumber_cm⁻¹": 136}, "end": {"hydrogen_is": "two H on metals", "hydrogen": [{"nearest_O_Å": 2.354, "its_metals": "Ga at 1.63 Å (3 O), Zn at 1.86 Å (4 O)", "other_H_Å": 2.994, "Bader_charge_e": -0.44}, {"nearest_O_Å": 2.666, "its_metals": "Ga at 1.62 Å (3 O), Zn at 1.81 Å (3 O)", "other_H_Å": 2.994, "Bader_charge_e": -0.46}]}, "end_over_the_start_eV": {"r²SCAN": 0.11, "HSE06": 0.16, "DD-PBE0": 0.19, "HISS": 0.25, "HSE06, relaxed": 0.16}, "barrier_eV": {"r²SCAN": 0.32, "HSE06": 0.33, "DD-PBE0": 0.34, "HISS": 0.35, "HSE06, relaxed": 0.33}, "barrier's_range_across_methods": {"eV": 0.03, "percent_of_their_mean": 8}, "zero-point_change_eV": -0.02, "rates": {"100 °C": {"prefactor_THz": 17.0, "log10_of_the_rate_per_second": {"r²SCAN": 8.8, "HSE06": 8.8, "DD-PBE0": 8.6, "HISS": 8.5, "HSE06, relaxed": 8.7}, "range_in_decades": 0.4, "H's_rate_over_D's": 1.1}, "250 °C": {"prefactor_THz": 17.0, "log10_of_the_rate_per_second": {"r²SCAN": 10.1, "HSE06": 10.0, "DD-PBE0": 9.9, "HISS": 9.9, "HSE06, relaxed": 10.0}, "range_in_decades": 0.3, "H's_rate_over_D's": 1.1}, "400 °C": {"prefactor_THz": 17.0, "log10_of_the_rate_per_second": {"r²SCAN": 10.8, "HSE06": 10.8, "DD-PBE0": 10.7, "HISS": 10.6, "HSE06, relaxed": 10.7}, "range_in_decades": 0.2, "H's_rate_over_D's": 1.1}}}, {"hop": "from two H on metals to one H on metal and a hydroxyl", "saddles_on_the_way": 1, "H_moves_Å": [0.17, 1.71], "film's_change": {"furthest_move": "Zn by 0.90 Å", "move_over_0.5_Å": "2 Zn and 1 O", "bonds_broken": "1 Ga–O and 2 Zn–O", "bonds_made": "1 Zn–O"}, "saddle": {"its_unstable_mode_moves_most": "H", "hydrogen": [{"nearest_O_Å": 2.514, "its_metals": "Ga at 1.53 Å (3 O), Zn at 2.24 Å (2 O)", "other_H_Å": 3.285, "Bader_charge_e": -0.39}, {"nearest_O_Å": 1.377, "next_O_Å": 2.5, "between_those_O_Å": 2.77, "nearest_O's_metals": "Ga at 1.88 Å (5 O), Ga at 1.91 Å (5 O)", "its_metals": "Zn at 1.84 Å (2 O), In at 2.41 Å (5 O)", "other_H_Å": 3.285, "Bader_charge_e": 0.07}], "atoms_within_3.5_Å_of_the_moving_H_xyz": "H 0.00 0.00 0.00; O 0.04 1.15 -0.76; Zn -0.52 -1.50 0.93; In 1.99 0.03 1.35; Ga -0.82 2.29 0.47; O 0.48 1.47 1.96; O 2.69 0.46 -0.67; O -0.50 -2.79 -0.57; Ga 1.51 1.63 -1.88; O 2.39 -1.98 0.71; Ga -0.87 0.71 3.01; Ga 1.32 -2.91 -0.47; H -1.01 -0.82 3.02; O -2.07 1.71 1.91; O 1.86 -2.10 -2.08; O -3.47 0.00 -0.46", "imaginary_wavenumber_cm⁻¹": 1263}, "end": {"hydrogen_is": "one H on metal and a hydroxyl", "hydrogen": [{"nearest_O_Å": 2.431, "its_metals": "Ga at 1.53 Å (3 O), Zn at 2.15 Å (2 O)", "other_H_Å": 3.952, "Bader_charge_e": -0.39}, {"nearest_O_Å": 0.98, "next_O_Å": 2.56, "between_those_O_Å": 2.74, "nearest_O's_metals": "Ga at 1.98 Å (5 O), Ga at 1.98 Å (5 O)", "other_H_Å": 3.952, "Bader_charge_e": 0.55}], "trapped_electrons": {"of_the_highest_filled_level": "Zn with 2 O has 23% (and gains 0.71 e), In with 5 O has 12% (and gains 0.38 e)", "closest_of_those_metals": "Zn–In at 2.75 Å, against 3.90 in the perfect film"}}, "end_over_the_start_eV": {"r²SCAN": 0.61, "HSE06": 0.55, "DD-PBE0": 0.62, "HISS": 0.79}, "barrier_eV": {"r²SCAN": 1.2, "HSE06": 1.24, "DD-PBE0": 1.32, "HISS": 1.5, "HSE06, relaxed": 1.23}, "barrier's_range_across_methods": {"eV": 0.3, "percent_of_their_mean": 23}, "zero-point_change_eV": -0.09, "rates": {"100 °C": {"prefactor_THz": 4700.0, "log10_of_the_rate_per_second": {"r²SCAN": -0.5, "HSE06": -1.0, "DD-PBE0": -2.2, "HISS": -4.5, "HSE06, relaxed": -1.0}, "range_in_decades": 4.1, "H's_rate_over_D's": 3.9}, "250 °C": {"prefactor_THz": 1500.0, "log10_of_the_rate_per_second": {"r²SCAN": 3.7, "HSE06": 3.2, "DD-PBE0": 2.5, "HISS": 0.8, "HSE06, relaxed": 3.3}, "range_in_decades": 2.9, "H's_rate_over_D's": 2.2}, "400 °C": {"prefactor_THz": 950.0, "log10_of_the_rate_per_second": {"r²SCAN": 6.0, "HSE06": 5.7, "DD-PBE0": 5.1, "HISS": 3.8, "HSE06, relaxed": 5.8}, "range_in_decades": 2.2, "H's_rate_over_D's": 1.8}}, "notes": ["At the end, in r²SCAN, the highest filled level lies over the conduction edge or within 0.3 eV of it, so in a larger cell the band may take its electrons.", "At the end, relaxing in HSE06 led to another structure, with a move of 0.7 Å, so that has no value."]}, {"hop": "from two H on metals to H₂", "saddles_on_the_way": 1, "H_moves_Å": [5.94, 3.27], "film's_change": {"furthest_move": "O by 0.50 Å"}, "saddle": {"its_unstable_mode_moves_most": "H", "hydrogen": [{"nearest_O_Å": 2.299, "its_metals": "Ga at 1.76 Å (3 O), Zn at 1.81 Å (3 O)", "other_H_Å": 1.101, "Bader_charge_e": -0.17}, {"nearest_O_Å": 2.43, "its_metals": "In at 1.95 Å (5 O), Zn at 2.24 Å (3 O)", "other_H_Å": 1.101, "Bader_charge_e": -0.33}], "atoms_within_3.5_Å_of_the_moving_H_xyz": "H 0.00 0.00 0.00; H 0.67 -0.09 -0.87; Ga -0.60 1.18 1.17; Zn -1.02 -1.46 -0.33; O 0.74 2.17 0.12; In 2.37 0.70 -0.32; O 0.15 -2.64 0.63; Zn 1.46 -1.70 1.75; O -0.32 -1.94 -2.10; O -1.80 2.36 0.19; O 2.51 -0.03 1.68; O -2.88 -1.27 0.03; O 2.77 -1.31 -0.95; Ga 1.50 -2.13 -1.99; O 0.10 1.69 2.89; Ga -0.51 3.12 -1.16", "imaginary_wavenumber_cm⁻¹": 910}, "end": {"hydrogen_is": "H₂", "hydrogen": [{"nearest_O_Å": 2.4, "other_H_Å": 0.748, "Bader_charge_e": -0.03}, {"nearest_O_Å": 2.309, "other_H_Å": 0.748, "Bader_charge_e": 0.02}], "trapped_electrons": {"of_the_highest_filled_level": "Ga with 3 O has 25% (and gains 0.80 e), Zn with 3 O has 18% (and gains 0.37 e)", "closest_of_those_metals": "Ga–Zn at 2.46 Å, against 3.27 in the perfect film"}}, "end_over_the_start_eV": {"r²SCAN": -0.51, "HSE06": -0.47, "DD-PBE0": -0.42, "HISS": -0.33, "HSE06, relaxed": -0.47}, "barrier_eV": {"r²SCAN": 1.4, "HSE06": 1.48, "DD-PBE0": 1.55, "HISS": 1.69, "HSE06, relaxed": 1.48}, "barrier's_range_across_methods": {"eV": 0.29, "percent_of_their_mean": 19}, "zero-point_change_eV": -0.09, "rates": {"100 °C": {"prefactor_THz": 270.0, "log10_of_the_rate_per_second": {"r²SCAN": -4.5, "HSE06": -5.6, "DD-PBE0": -6.5, "HISS": -8.4, "HSE06, relaxed": -5.6}, "range_in_decades": 3.9, "H's_rate_over_D's": 2.7}, "250 °C": {"prefactor_THz": 120.0, "log10_of_the_rate_per_second": {"r²SCAN": 0.6, "HSE06": -0.2, "DD-PBE0": -0.8, "HISS": -2.2, "HSE06, relaxed": -0.2}, "range_in_decades": 2.8, "H's_rate_over_D's": 2.0}, "400 °C": {"prefactor_THz": 88.0, "log10_of_the_rate_per_second": {"r²SCAN": 3.4, "HSE06": 2.8, "DD-PBE0": 2.3, "HISS": 1.3, "HSE06, relaxed": 2.8}, "range_in_decades": 2.2, "H's_rate_over_D's": 1.7}}}]}], "note_on_the_runs": "A run of rough relaxations has up to four, with the time of all and the steps of the longest.", "run_times": ["rough r²SCAN relaxations of a search, in our DFT code, 8 runs (169 atoms): 374 to 731 s each on 8 vCPUs (AMD EPYC).", "rough r²SCAN bands, with their saddles and descents, in our DFT code, 25 runs (169 atoms): 193 to 2,747 s each on 8 vCPUs (AMD EPYC, Intel Xeon).", "r²SCAN saddle search and single point, in our DFT code, 4 runs (169 atoms): 244 to 353 s each on 8 vCPUs (AMD EPYC, Intel Xeon).", "single points in HSE06, DD-PBE0, HISS, with the search for lower states, in our DFT code, 6 runs (169 atoms): 43 to 55 s each on one H200.", "HSE06 saddle search and single point, in our DFT code, 3 runs (169 atoms): 24 to 36 s each on one H200.", "r²SCAN relaxation and single point, in our DFT code, 3 runs (169 atoms): 202 to 249 s each on 8 vCPUs (AMD EPYC).", "HSE06 relaxation and single point, in our DFT code, 3 runs (169 atoms): 27 to 31 s each on one H200.", "the whole cell's rough r²SCAN force constants, by finite differences, in our DFT code, 4 runs (169 atoms): 180 to 193 s each on one H200."]}